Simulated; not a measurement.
{"material": "F-43m BP(100) on Fm-3m ScN(100)", "family": "junctions of semiconductors and insulators", "design": {"substrate": "ScN", "film": "BP", "fit": 1}, "method": "One abrupt interface between two stoichiometric slabs in vacuum, at 0 K, with the film strained to the substrate. Indices are on the axes of each space group's standard setting. Each crystal was relaxed beforehand in r²SCAN+rVV10 in VASP. The learned potential PET-MAD ranked its faces and endings, and with D3 chose the arrangement, and but for magnetic metals and some other magnets set the film's thinning and inner displacements and each slab's far face, which DFT holds as they are. r²SCAN+rVV10 in our DFT code (PAW, 480 eV, dipole correction) relaxed up to 6 Å on each side of the interface, and the same atoms of each slab alone, for up to three pairs of endings. The values are those of the pair with the highest work of separation less the cost of its two cuts, which is the potential's less what the bare slabs gain in DFT. Band edges are those of the unstrained bulk crystals in HSE06, plus any spin–orbit shift from r²SCAN in VASP, lined up by the atoms' potentials in each slab's middle, and followed to the interface along any field there.", "check_against_measurements": {"summary": "The valence offsets were compared with published measurements on 103 pairs, whatever face was measured, and the conduction offsets on 40, many of them derived from measured gaps. They were 0.91 and 0.93 eV off (root mean square). Half of the valence offsets were within 0.38 eV, but 19 missed by over 1 eV, and the worst by 3.9 eV. Sorted afterwards, those with a face that is said to be made neutral by a partly filled plane, or with a warning of a field, did no better than predicting no change, and those with a gap of over 6 eV were about 1.2 eV off. The work and the dipole are unchecked. About a fifth of the library was added after this comparison: most of its magnets, ordered alloys and semimetals, every crystal of over 24 atoms, and those with Pr, Nd or a noble gas.", "properties": {"valence offset": {"bar": "missed, with a mean error in a change of 0.92 eV, against a bar of 0.35 and 1.76 for predicting no change", "least_change_taken_as_resolved": "0.95 eV"}, "conduction offset": {"bar": "missed, with a mean error in a change of 0.70 eV, against a bar of 0.35 and 1.42 for predicting no change", "least_change_taken_as_resolved": "0.95 eV"}}}, "known_limit": "Our DFT code often warns that a k-mesh, which is shifted off Γ, lacks the crystal's symmetry. For 107 bulk crystals with that warning, the HSE06 gaps were within 0.1 eV of VASP's. Its effect on the slabs is untested.", "warnings": ["Nothing tests how far the two crystals would react in time, or whether this interface could be grown. Other faces, endings or oxygen contents can give very different values."], "caution": "Some of these results are doubtful; see the notes after them.", "substrate": {"formula": "ScN", "space_group": "Fm-3m", "lattice_lengths_A": [4.503, 4.503, 4.503], "face": "(100)", "cells_in_the_ending": 1, "outer_planes_before_relaxing": "ScN, ScN at 2.3 Å", "on_the_relaxed_bare_face": "each element's outermost atom lies at a depth of 0.0 Å for N and 0.0 Å for Sc", "hse06_gap_eV": 0.92, "r2scan_rvv10_gap_without_spin_orbit_coupling_eV": 0.32, "spin_orbit_coupling_included": false, "bare_ionisation_energy_eV": 4.22, "bare_electron_affinity_eV": 3.3}, "film": {"formula": "BP", "space_group": "F-43m", "lattice_lengths_A": [4.527, 4.527, 4.527], "face": "(100)", "cells_in_the_ending": 2, "outer_planes_before_relaxing": "B, P₂ at 1.1 Å, B₂ at 2.3 Å", "on_the_relaxed_bare_face": "each element's outermost atom lies at a depth of 0.0 Å for B and 0.2 Å for P", "note": "The lattice lengths are the unstrained crystal's, and the bare levels the strained film's.", "hse06_gap_eV": 1.95, "r2scan_rvv10_gap_without_spin_orbit_coupling_eV": 1.38, "spin_orbit_coupling_included": false, "bare_ionisation_energy_eV": 5.38, "bare_electron_affinity_eV": 3.43}, "fit": "2 cells of BP(100) on 2 of ScN(100), with [001] along [001], in 20.3 Å² and 80 atoms; the film is strained by −0.5% and −0.5% in the plane and +0.3% along its normal", "values": {"valence_offset_eV": 0.23, "conduction_offset_eV": 1.26, "work_of_separation_J_per_m2": 2.6, "shortest_distance_across_A": 1.45, "interface_dipole_eV": 1.39, "alignment": "staggered (type II), with the lower conduction edge in ScN and the higher valence edge in BP"}, "standard_errors": {"valence_offset_eV": 0.2, "conduction_offset_eV": 0.2, "interface_dipole_eV": 0.2}, "definitions": {"valence_offset_eV": "The film's valence edge less the substrate's.", "conduction_offset_eV": "The film's conduction edge less the substrate's.", "work_of_separation_J_per_m2": "The energy to part the interface into two relaxed slabs, with the film still strained.", "shortest_distance_across_A": "The shortest distance between an atom of the substrate and one of the film.", "interface_dipole_eV": "How far joining raises the film's levels against the substrate's, from where a common vacuum level puts them.", "standard_errors": "Rough allowances for tied endings, a field in a slab, charge in r²SCAN's bands or a semimetal's gap on the k-mesh. They aren't statistical, and leave out the method's own error."}, "search": ["the learned potential PET-MAD, with D3's dispersion, relaxed 32 placings of 2 pairs of endings, and has a work of separation of 2.87 J/m² for this one", "ScN ends, before relaxing and in one cell of its face, in ScN, ScN at 2.3 Å", "BP(100) is made neutral by a partly filled outer plane, and ends, before relaxing and in 2 cells of its face, in B, P₂ at 1.1 Å, B₂ at 2.3 Å"], "other_endings": ["in the same DFT with BP ending in P, B₂ at 1.1 Å, P₂ at 2.3 Å, which ranks 0.59 J/m² behind: valence offset +0.62 eV, conduction offset +1.65 eV, dipole +2.52 eV and work of separation 1.50 J/m², with a bare ionisation energy of 6.12 eV for BP and P–N nearest across (its joined cell's furthest atom, of B, moved 0.67 Å; less sure, for a field in a slab, charge in r²SCAN's own bands and states deep in a bare slab's gap)"], "bonding": "shortest distance across 1.45 Å (B–N, the film's atom first); contacts within 1.17 times their covalent radii and 0.7 Å of both atoms' shortest: B–N 4.9 per nm² at 1.45 Å, P–Sc 9.9 per nm² at 2.73 Å", "structure": {"cell_A": [[3.184, 3.184, 0.0], [-3.184, 3.184, 0.0], [0.0, 0.0, 57.6]], "symbols": "Sc N Sc N Sc N Sc N Sc N Sc N Sc N Sc N Sc N Sc N Sc N Sc N Sc N Sc N Sc N Sc N Sc N Sc N Sc N Sc N B P P B B P P B B P P B B P P B B P P B B P P B B P P B B P P B B P P B B P P B", "substrate_atoms": 40, "positions_from_the_learned_potential_A": [[-1.59, 4.78, 7.08], [0.0, 6.37, 7.05], [-3.18, 3.18, 9.25], [1.59, 1.59, 9.24], [1.59, 1.59, 11.47], [0.0, 0.0, 11.47], [0.0, 0.0, 13.73], [1.59, 1.59, 13.73], [1.59, 1.59, 15.98], [0.0, 0.0, 15.98], [0.0, 6.37, 18.23], [-1.59, 4.78, 18.23], [1.59, 1.59, 20.48], [-3.18, 3.18, 20.48], [0.0, 6.37, 22.69], [1.59, 1.59, 22.69], [1.59, 1.59, 24.92], [0.0, 6.36, 24.96], [-3.16, 3.16, 27.13], [1.55, 1.59, 27.04], [1.59, 4.78, 7.08], [0.0, 3.18, 7.05], [0.0, 3.18, 9.25], [1.59, 4.78, 9.24], [-1.59, 1.59, 11.47], [-0.0, 3.18, 11.47], [0.0, 3.18, 13.73], [1.59, 4.78, 13.73], [1.59, 4.78, 15.98], [0.0, 3.18, 15.98], [0.0, 3.18, 18.23], [1.59, 4.78, 18.23], [1.59, 4.78, 20.48], [0.0, 3.18, 20.48], [0.0, 3.19, 22.69], [-1.59, 1.59, 22.73], [-1.58, 1.59, 24.87], [-0.0, 3.19, 24.96], [0.02, 3.2, 27.12], [-1.57, 1.59, 27.35], [-0.77, 4.78, 50.55], [0.68, 1.59, 50.26], [0.98, 4.78, 50.27], [0.82, 3.19, 49.07], [-2.36, 3.18, 49.07], [-0.77, 3.18, 47.92], [2.41, 3.19, 47.92], [-0.77, 4.78, 46.79], [-0.77, 1.59, 46.79], [0.82, 1.59, 45.66], [0.82, 4.78, 45.66], [0.82, 3.18, 44.52], [-2.36, 3.18, 44.52], [-0.77, 3.18, 43.39], [2.41, 3.18, 43.39], [-0.77, 4.78, 42.25], [-0.77, 1.59, 42.25], [0.82, 1.59, 41.12], [0.82, 4.78, 41.12], [0.82, 3.18, 39.98], [-2.36, 3.18, 39.98], [-0.77, 3.18, 38.85], [2.41, 3.18, 38.85], [-0.77, 4.78, 37.71], [-0.77, 1.59, 37.71], [0.82, 1.59, 36.57], [0.82, 4.78, 36.57], [0.82, 3.18, 35.44], [-2.36, 3.18, 35.44], [-0.77, 3.18, 34.31], [2.41, 3.18, 34.31], [-0.76, 4.77, 33.18], [-0.78, 1.59, 33.17], [0.83, 1.59, 32.06], [0.82, 4.77, 32.02], [0.82, 3.15, 30.9], [-2.37, 3.22, 30.9], [-0.76, 3.2, 29.77], [2.42, 3.16, 29.77], [-1.09, 1.59, 28.73]], "relaxed_positions_A": [[-1.59, 4.78, 7.08], [0.0, 6.37, 7.05], [-3.18, 3.18, 9.25], [1.59, 1.59, 9.24], [1.59, 1.59, 11.47], [0.0, 0.0, 11.47], [0.0, 0.0, 13.73], [1.59, 1.59, 13.73], [1.59, 1.59, 15.98], [0.0, 0.0, 15.98], [0.0, 6.37, 18.23], [-1.59, 4.78, 18.23], [1.59, 1.59, 20.48], [-3.18, 3.18, 20.48], [0.0, 6.37, 22.71], [1.59, 1.59, 22.7], [1.6, 1.59, 24.96], [-0.0, 6.36, 24.98], [-3.15, 3.17, 27.17], [1.53, 1.59, 27.06], [1.59, 4.78, 7.08], [0.0, 3.18, 7.05], [0.0, 3.18, 9.25], [1.59, 4.78, 9.24], [-1.59, 1.59, 11.47], [0.0, 3.18, 11.47], [0.0, 3.18, 13.73], [1.59, 4.78, 13.73], [1.59, 4.78, 15.98], [0.0, 3.18, 15.98], [0.0, 3.18, 18.23], [1.59, 4.78, 18.23], [1.59, 4.78, 20.48], [0.0, 3.18, 20.48], [0.0, 3.18, 22.71], [-1.59, 1.59, 22.75], [-1.58, 1.59, 24.91], [-0.0, 3.19, 24.98], [0.04, 3.2, 27.17], [-1.58, 1.59, 27.38], [-0.75, 4.78, 50.58], [0.69, 1.59, 50.29], [0.99, 4.78, 50.3], [0.83, 3.19, 49.1], [-2.35, 3.18, 49.1], [-0.76, 3.18, 47.95], [2.43, 3.19, 47.95], [-0.76, 4.78, 46.83], [-0.76, 1.59, 46.83], [0.83, 1.59, 45.69], [0.83, 4.78, 45.69], [0.83, 3.18, 44.56], [-2.35, 3.18, 44.56], [-0.76, 3.18, 43.42], [2.43, 3.18, 43.42], [-0.76, 4.78, 42.29], [-0.76, 1.59, 42.29], [0.83, 1.59, 41.15], [0.83, 4.78, 41.15], [0.83, 3.18, 40.02], [-2.35, 3.18, 40.02], [-0.76, 3.18, 38.88], [2.43, 3.18, 38.88], [-0.76, 4.78, 37.74], [-0.76, 1.59, 37.74], [0.83, 1.59, 36.61], [0.83, 4.78, 36.61], [0.83, 3.18, 35.47], [-2.35, 3.18, 35.47], [-0.76, 3.18, 34.34], [2.43, 3.18, 34.34], [-0.75, 4.78, 33.2], [-0.77, 1.59, 33.2], [0.84, 1.59, 32.09], [0.83, 4.78, 32.05], [0.82, 3.14, 30.92], [-2.37, 3.22, 30.92], [-0.76, 3.23, 29.79], [2.42, 3.13, 29.79], [-1.14, 1.59, 28.76]], "largest_force_eV_per_A": 0.012}, "notes_on_the_results": {"warnings": ["Alone, the slab of BP has states deep in its gap, as a face that isn't fully reconstructed does. Its bare levels, the dipole and the work may therefore be far from a real surface's, and so may the line-up where the crystals hardly bond.", "In r²SCAN's narrower gaps the two crystals' bands overlap, so charge that passes between them may make the offsets too small."]}, "run_times": ["structure search with the learned potential PET-MAD and D3 (80 atoms): 171 s on 16 vCPUs (AMD EPYC).", "r²SCAN+rVV10 potentials and edges of a bulk crystal in our DFT code, 2 runs (2 atoms): 3 to 6 s each on 16 vCPUs (AMD EPYC, Intel Xeon).", "HSE06 band edges of a bulk crystal in our DFT code, 2 runs (2 atoms): 4 to 7 s each on 16 vCPUs (AMD EPYC, Intel Xeon).", "r²SCAN+rVV10 relaxation of a slab in our DFT code, 5 runs (40 to 80 atoms): 51 to 262 s each on 16 vCPUs (AMD EPYC, Intel Xeon).", "r²SCAN+rVV10 single point of a slab in our DFT code, 5 runs (40 to 80 atoms): 17 to 84 s each on 16 vCPUs (AMD EPYC)."]}